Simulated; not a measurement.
{"formula": "NiGeS3", "space_group": "C2/m", "property": "Seebeck coefficient against doping and temperature", "of": {"carriers": "holes"}, "method": {"name": "Boltzmann equation at a constant relaxation time, on HSE06's bands with spin–orbit coupling", "program": "The DFT code and BoltzTraP2 26.3.1", "known_error": "In our tests on 16 doped crystals with gaps under 1 eV in r²SCAN, it missed 66 measured coefficients by 20 μV/K in the median, and nine in ten by under 70. Our tests had bands that were fitted to HSE06's levels at fewer k-points. Our checks add no k-points between the lines that a note describes, so a value can occasionally be off by several times what they show, above all where many bands cross near an edge, as in a supercell."}, "notes": ["Each mass is that of one parabolic band with as many holes and the same conductivity or Seebeck coefficient.", "The values without an axis are for grains of all orientations side by side. In so low a symmetry the axes are the conductivity's principal ones, which are found anew at each doping and temperature.", "While one sign of carrier conducts, the coefficient depends on how the relaxation time changes with energy, and not on its length. The second set of values has scattering in proportion to the density of states, which in doped crystals missed measurements by more, nearly always falling short, and sometimes had the wrong sign.", "The highest power factor is sought among the dopings of 10¹⁷ to 10²¹ per cm³ that give the coefficient the carriers' own sign, and leave the Fermi level within 0.5 eV of the gap.", "Doping only moves the Fermi level in the static crystal's bands, which is crude at 10²¹ per cm³. Phonon drag and polarons are left out, and whether the crystal can be so doped or so heated isn't calculated."], "caution": "The crystal's structure or ground state is in some doubt; see the notes after the results.", "structure": {"cell": {"a": 14.129, "b": 3.339, "c": 8.877, "beta": 105.19}, "sites": [["Ni", "4i", 0.1152, 0, 0.4666], ["Ge", "4i", 0.4143, 0, 0.2013], ["S", "4i", 0.1293, 0, 0.9648], ["S", "4i", 0.3234, 0, 0.3742], ["S", "4i", 0.4225, 0, 0.6997]], "relaxed_in": "r²SCAN+rVV10", "starting_structure": "a guess, made by putting other elements into another crystal's structure, and relaxing or resizing it with learned potentials"}, "values": {"net_doping_per_cm3": [1e+18, 1e+19, 1e+20, 1e+21], "seebeck_coefficient_microvolt_per_K": {"300 K": [594, 396, 204, 44], "600 K": [671, 473, 277, null], "900 K": [731, 532, 336, null]}, "seebeck_coefficient_with_scattering_by_density_of_states_microvolt_per_K": {"300 K": [534, 339, 165, 11], "600 K": [625, 427, 233, 50], "900 K": [672, 473, 276, null]}, "seebeck_coefficient_by_axis_microvolt_per_K": {"best conducting": {"300 K": [596, 398, 205, 28], "600 K": [660, 461, 264, null], "900 K": [709, 511, 314, null]}, "second": {"300 K": [606, 409, 218, 65], "600 K": [693, 494, 298, null], "900 K": [748, 550, 353, null]}, "third": {"300 K": [571, 374, 181, null], "600 K": [660, 462, 269, null], "900 K": [null, null, null, null]}}, "conductivity_over_relaxation_time_1e18_per_ohm_m_s": {"300 K": [0.017, 0.17, 1.7, 12], "600 K": [0.014, 0.14, 1.4, 11], "900 K": [null, null, null, null]}, "conductivity_over_relaxation_time_by_axis_1e18_per_ohm_m_s": {"best conducting": {"300 K": [0.025, 0.25, 2.5, 17], "600 K": [0.02, 0.2, 2.0, 14], "900 K": [0.015, 0.15, 1.5, null]}, "second": {"300 K": [0.016, 0.16, 1.5, 15], "600 K": [0.015, 0.15, 1.5, 14], "900 K": [0.013, 0.13, 1.3, null]}, "third": {"300 K": [0.011, 0.11, 1.0, 5.1], "600 K": [0.0079, 0.078, 0.75, null], "900 K": [null, null, null, null]}}, "fermi_level_below_the_valence_band_top_eV": {"300 K": [-0.11, -0.05, 0.02, 0.16], "600 K": [-0.28, -0.16, -0.04, 0.13], "900 K": [-0.48, -0.3, -0.12, 0.1]}, "conductivity_mass_in_electron_masses": {"300 K": [1.6, 1.6, 1.7, 2.3], "600 K": [2.0, 2.0, 2.0, 2.6], "900 K": [null, null, null, null]}, "seebeck_mass_in_electron_masses": {"300 K": [2.2, 2.2, 2.1, 1.5], "600 K": [2.0, 2.0, 2.0, null], "900 K": [2.1, 2.1, null, null]}, "highest_power_factor_over_relaxation_time_1e10_W_per_m_K2_s": {"300 K": 7.3, "600 K": null, "900 K": null}, "doping_at_that_power_factor_per_cm3": {"300 K": 2e+20, "600 K": null, "900 K": null}, "seebeck_coefficient_at_that_power_factor_microvolt_per_K": {"300 K": 168, "600 K": null, "900 K": null}, "gap_of_these_bands_eV": 2.5}, "ground_state": {"method": "r²SCAN+rVV10", "program": "dft", "energy_above_hull_meV_per_atom": 32, "magnetic_order": "none"}, "notes_on_the_results": {"notes": ["HSE06's levels were calculated at every k-point. A rough fit to them, from r²SCAN's bands, served only to choose the first of those k-points.", "The bands have a gap of 2.50 eV, against a gap of 1.00 eV in r²SCAN with spin–orbit coupling.", "Within 0.3 eV of their top, the valence bands have maxima at Γ (one valley), at the zone-boundary point k = (0, 0, 0.5) (one valley, 0.03 eV lower), at a point near k = (0.43, 0, 0.21) (2 valleys, 0.23 eV lower), at a point near k = (0.72, 0, −0.17) (2 valleys, 0.27 eV lower) and further off at other points. Here k is in the reciprocal axes of the conventional cell. Valleys with a barrier of under 15 meV between them count as one. Where two bands cross, the interpolation can make the crossing look like a valley.", "The sums count the calculated bands' states within 1.2 eV of the band edges, with BoltzTraP2's limit on the Fermi function's argument (fd._FD_XMAX) set to 60. For the second set, our script finds the mean squared velocity at each energy in bins of 0.005 meV, on up to eight randomly shifted k-meshes.", "BoltzTraP2 interpolated the bands from 3,596 k-points that symmetry leaves distinct, and misses further points near the edges by about 1 meV. The crystal's lattice planes lie up to 8.6 Å apart, so each k-point near a band edge was put on a line of 16 across the zone, at right angles to those planes. As a check, the sums were repeated with lines of half as many, and with a Fourier series that is smoother from one line to the next, each time with other random shifts. That changes the given tables of Seebeck coefficients and conductivities by 5% or less, with a coefficient's size taken as at least 86 μV/K and at most 500. Any that it changes by over 5%, or doesn't give, is null, as is an axis's coefficient wherever its conductivity is. So is any mass or power factor that rests on one, or itself changes by over 10%, or whose best doping isn't settled.", "The remaining notes are on the crystal's structure and ground state.", "At its size, the gap in r²SCAN+rVV10 is typically 20 to 40% too narrow, by our tests, and can be under half the real one."]}, "run_times": {"this_property": ["r²SCAN single point, 2 runs (10 atoms): 9 s (60 k-points) and 20 s (240 k-points) on 4 vCPUs (AMD EPYC).", "r²SCAN single point with band energies (10 atoms, 60 k-points, bands at 104 k-points): 8 s on 16 vCPUs (AMD EPYC).", "r²SCAN single point with band energies, 2 runs (10 atoms, 60 k-points): 12 s (bands at 27 k-points) and 16 s (bands at 41 k-points) on 4 vCPUs (AMD EPYC).", "r²SCAN+SOC single point with band energies, 7 runs (10 atoms, 60 k-points): from 12 s (bands at 69 k-points) to 73 s (bands at 106 k-points) on 16 vCPUs, summing to 2.9 min.", "Gaussian-process model of a hybrid's correction to the bands, 5 runs: 1 to 2 s each on 4 vCPUs (AMD EPYC), summing to 8 s.", "HSE06+SOC single point with band energies, 4 runs (10 atoms, 25 k-points, light settings): from 47 s to 2.2 min (both of those: bands at 12 k-points) on 16 vCPUs, summing to 5.0 min.", "HSE06+SOC single point with band energies, 26 runs (10 atoms, 25 k-points, light settings): from 2.1 min (bands at 11 k-points) to 54 min (bands at 155 k-points) on 16 vCPUs (Intel Xeon), summing to 8.8 h.", "BoltzTraP2, band interpolation and Boltzmann transport, 3 runs (10 atoms, 11 bands): from 40 s (1,804 irreducible k-points) to 1.9 min (3,596 irreducible k-points) on 4 vCPUs, summing to 4.0 min.", "BoltzTraP2, band interpolation and search for valleys (10 atoms, 11 bands, 331 irreducible k-points): 5 s on 4 vCPUs (Intel Xeon).", "Together these used 144 vCPU-hours."]}}